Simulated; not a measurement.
{"solid": "MoZn6", "about": "A crystal that was tested as a rival to conductors in their atomic layer deposition. It may be unstable, or no solid at these temperatures. It was relaxed from a database's structure, with no shaking. No other forms were searched, so this needn't be the lowest or the usual one.", "method": "Plane-wave PAW DFT, with no Hubbard U or spin–orbit coupling. rev-vdW-DF2 made the structures, and the other functionals are single points on those. Each energy had a search for lower electronic states, and is extrapolated to no smearing. optB88-vdW is close kin to rev-vdW-DF2, so their agreement shows little, and RPBE has no dispersion, which leaves layered and molecular crystals strained or unbound. Every functional's thermal terms come from rev-vdW-DF2's harmonic phonons (by phonopy), at a fixed volume, with no electronic, magnetic or configurational entropy. Melting, sublimation and other changes of phase are ignored.", "lab_check": "This sort of solid hasn't been checked against measurements here.", "formation_in_eV_an_atom": {"from": "solid Mo and solid Zn", "static_energy": {"rev-vdW-DF2": -0.026, "r²SCAN+rVV10": -0.028, "optB88-vdW": -0.047, "RPBE": -0.035}, "agreement_on_that": "The methods agree on the sign, and range over 0.02 eV an atom, or 62% of their mean.", "enthalpy_at_298_K": {"rev-vdW-DF2": -0.025, "r²SCAN+rVV10": -0.028, "optB88-vdW": -0.046, "RPBE": -0.034}, "free_energy_at_200_°C": {"rev-vdW-DF2": -0.004, "r²SCAN+rVV10": -0.006, "optB88-vdW": -0.025, "RPBE": -0.013}, "free_energy_at_300_°C": {"rev-vdW-DF2": 0.0, "r²SCAN+rVV10": -0.002, "optB88-vdW": -0.021, "RPBE": -0.009}, "free_energy_at_400_°C": {"rev-vdW-DF2": 0.005, "r²SCAN+rVV10": 0.003, "optB88-vdW": -0.016, "RPBE": -0.004}}, "in_rev-vdW-DF2": {"space_group": "Fm-3m (225)", "volume_in_Å³_an_atom": 16.12, "shortest_distances_in_Å": {"Mo–Zn": 2.712, "Zn–Zn": 2.712}, "structure": {"cell": {"a_Å": 5.424, "b_Å": 5.424, "c_Å": 5.424, "alpha": 60.0, "beta": 60.0, "gamma": 60.0}, "fractional_positions": "Zn 0.0000 0.5000 0.5000; Zn 0.5000 0.5000 0.0000; Zn 0.5000 0.0000 0.0000; Zn 0.0000 0.0000 0.5000; Zn 0.5000 0.0000 0.5000; Zn 0.0000 0.5000 0.0000; Mo 0.0000 0.0000 0.0000"}, "phonons": {"atoms_in_the_supercell": 42, "highest_in_cm⁻¹_with_no_LO–TO_splitting": 240, "zero_point_energy_in_eV_an_atom": 0.027, "entropy_at_298_K_in_J/K_a_mole_of_formula_units": 256.1}}, "moments_in_μB": {"r²SCAN+rVV10": {"largest_on_an_atom": 0.26, "net_a_formula_unit": 0.28}, "RPBE": {"largest_on_an_atom": 0.18, "net_a_formula_unit": 0.22}}, "doubts": ["Only collinear magnetic orders that fit this cell were searched."], "run_times": ["rev-vdW-DF2 relaxation of a crystal (7 atoms): 6 s on 16 vCPUs (AMD EPYC).", "rev-vdW-DF2 single point, with a search for lower electronic states (7 atoms): 19 s on 16 vCPUs (AMD EPYC).", "r²SCAN+rVV10 single point, with a search for lower electronic states (7 atoms): 15 s on 16 vCPUs (AMD EPYC).", "optB88-vdW single point, with a search for lower electronic states (7 atoms): 22 s on 16 vCPUs (AMD EPYC).", "RPBE single point, with a search for lower electronic states (7 atoms): 19 s on 16 vCPUs (AMD EPYC).", "rev-vdW-DF2 forces for phonopy's finite displacements, in the DFT code (42 atoms): 130 s on 16 vCPUs (AMD EPYC)."]}